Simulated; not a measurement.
{"series": "Adsorption of iPrOH on monoclinic HfO₂(001)", "what_changes": "how the surface is ended", "about": "These values are gathered from the members' own records, and the series may have further members that aren't given here. A pair of members is compared in the methods that have both. The methods disagree on it if two put it in opposite orders, each by more than any stated margin, and it's otherwise too close to tell if one is within that margin. Signs are counted likewise. A percentage is null where the mean size is within the margin. Agreement between methods doesn't show that they're right.", "quantities": [{"quantity": "adsorption energy, in eV", "methods_and_checks": ["Plane-wave PAW DFT, with one adsorbate in a periodic slab's cell. A learned potential proposed the poses, r²SCAN+rVV10 relaxed the best, and the other functionals took its lowest structure, which they relaxed again on metals and left as it was elsewhere, so another form may be lower in them. Each value is for the lowest structure found in which the adsorbate stays whole, counted from the clean slab and the free adsorbate, and is negative for binding. A member that reacted in every start, or in effect in its lowest structure, is missing. Reactions weren't searched for and no barrier was calculated, so a member with no remark on a lower product may be only metastable too. Members can also differ in their cell, as each one's coverage shows, and unlike surfaces in their slab's thickness and in how fully they're ended."], "members": [{"member": "bare monoclinic HfO₂(001)", "note": "0.9 per nm²; O bonded to the surface's Hf at 2.17 Å, hydrogen-bonded, with 1 Hf–O bond of the slab opened; counted from a metastable form of the clean slab; the search also met a lower product of a reaction, at -2.99 eV in r²SCAN+rVV10", "r²SCAN+rVV10": -2.39, "rev-vdW-DF2": -2.03, "RPBE-D3": -1.8, "HSE06-D3": -2.4, "ωB97M-V": -2.33}, {"member": "fluorinated monoclinic HfO₂(001), with 7.6 bridging F per nm²", "note": "0.9 per nm²; O bonded to the surface's Hf at 2.23 Å, hydrogen-bonded; counted from a metastable form of the clean slab; its class is unchecked against measurements", "r²SCAN+rVV10": -1.66, "rev-vdW-DF2": -1.45, "RPBE-D3": -1.33, "HSE06-D3": -1.59, "ωB97M-V": -1.7}, {"member": "aminated monoclinic HfO₂(001), with 3.8 bridging NH₂ and 3.8 bridging OH per nm²", "note": "0.9 per nm²; O bonded to the surface's Hf at 2.38 Å, hydrogen-bonded; counted from a metastable form of the clean slab; its class is unchecked against measurements", "r²SCAN+rVV10": -1.15, "rev-vdW-DF2": -0.97, "RPBE-D3": -0.88, "HSE06-D3": -1.1, "ωB97M-V": -1.19}, {"member": "hydroxylated monoclinic HfO₂(001), with 7.6 bridging OH per nm²", "note": "0.9 per nm²; O bonded to the surface's Hf at 2.34 Å, hydrogen-bonded; its class is unchecked against measurements", "r²SCAN+rVV10": -1.28, "rev-vdW-DF2": -1.1, "RPBE-D3": -1.01, "HSE06-D3": -1.21, "ωB97M-V": -1.3}], "agreement": {"margin": 0.05, "all methods": {"on_each_member's_sign": {"agree": 4, "disagree": 0}, "on_each_pair's_order": {"agree": 6, "disagree": 0}}, "rev-vdW-DF2 against r²SCAN+rVV10": {"on_each_member's_sign": {"agree": 4, "disagree": 0}, "on_each_pair's_order": {"agree": 6, "disagree": 0}, "mean_difference": 0.233, "mean_absolute_difference_as_percent_of_the_mean_size": 14.4, "mean_absolute_difference_in_changes_between_members_as_percent_of_their_mean_size": 13.9}, "RPBE-D3 against r²SCAN+rVV10": {"on_each_member's_sign": {"agree": 4, "disagree": 0}, "on_each_pair's_order": {"agree": 6, "disagree": 0}, "mean_difference": 0.365, "mean_absolute_difference_as_percent_of_the_mean_size": 22.5, "mean_absolute_difference_in_changes_between_members_as_percent_of_their_mean_size": 24.9}, "HSE06-D3 against r²SCAN+rVV10": {"on_each_member's_sign": {"agree": 4, "disagree": 0}, "on_each_pair's_order": {"agree": 6, "disagree": 0}, "mean_difference": 0.045, "mean_absolute_difference_as_percent_of_the_mean_size": 3.1, "mean_absolute_difference_in_changes_between_members_as_percent_of_their_mean_size": 6.3}, "ωB97M-V against r²SCAN+rVV10": {"on_each_member's_sign": {"agree": 4, "disagree": 0}, "on_each_pair's_order": {"agree": 6, "disagree": 0}, "mean_difference": -0.01, "mean_absolute_difference_as_percent_of_the_mean_size": 2.5, "mean_absolute_difference_in_changes_between_members_as_percent_of_their_mean_size": 7.8}}}]}